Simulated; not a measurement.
{"series": "A film of a tetragonal (P4₂/nmc) fluorite-type crystal (100), 8 cation planes thick, at the polar bulk's lattice, between Ir(110) electrodes", "what_changes": "the film", "about": "These values are gathered from the members' own records, and the series may have further members that aren't given here. A pair of members is compared in the methods that have both. The methods disagree on it if two put it in opposite orders, each by more than any stated margin, and it's otherwise too close to tell if one is within that margin. Signs are counted likewise. A percentage is null where the mean size is within the margin. Agreement between methods doesn't show that they're right.", "quantities": [{"quantity": "the mean of the two faces' electron barriers, with HSE06's band edges, in eV", "methods_and_checks": ["Each is a shorted, periodic stack at 0 K, relaxed in r²SCAN+rVV10 in VASP from one domain, with interfaces that the learned potential PET-MAD proposed. The other methods are single points on that structure. The electrodes are strained onto the film, by amounts and in cells that can differ between members. An alloy is one ordered arrangement. A stack with an electrode of pure Fe, Co or Ni has collinear spin, and any other has no spin, even if it's magnetic. A barrier is the distance from the Fermi level to the film's band edge, extrapolated to its outermost cations along the straight line of the electrostatic potential at its middle's atoms, whose slope is the field. In a polar (001) fluorite that line is fitted with a tail from each face, which falls to 31% a plane, so its field is the one that the middle would have without the faces' distortions. The values with HSE06's edges are r²SCAN+rVV10's, moved by HSE06's shift of the edge in the film's bulk, so for one bulk their changes are r²SCAN+rVV10's own. These ideal interfaces miss our marks against measured ones, which are rough, oxidised and full of defects. Our 52 barriers with HSE06's edges are a mean of 0.6 eV (28%) off, counting three that we couldn't calculate as wholly wrong, and their changes between electrodes 0.47 eV (94%), with 71% of signs right. In GaN the Fermi level always came out too near the valence band, by up to 1.2 eV. In our own tests, HSE06 in the whole stack differed from its edges alone by a mean of 0.15 eV, and by up to 0.7 (25%). An electrode twice as thick moved two stacks' barriers by up to 0.07 eV (3%), and Quantum ESPRESSO matched VASP's PBEsol barriers to a mean of 0.01 eV (under 1%). Faces of nearly the same energy can have very different barriers, and the search can miss a lower one. Between HfO₂, Hf₀.₅Zr₀.₅O₂ and ZrO₂ on one electrode, beyond the usual shift between those films, 30% of the barriers differed by over 0.25 eV (14% of their mean), and the worst by 2.5 eV, which can reverse the change on switching. So such a difference may come from the face that was found, and not from the film or electrode."], "members": [{"member": "HfO₂", "note": "Its cell has 79 Å², with an electrode strained by up to 4%. The film is reconstructed at a face, which can move a barrier by several tenths of an eV.", "HSE06's edges on r²SCAN+rVV10's line-up": 2.59}, {"member": "Hf₀.₅Zr₀.₅O₂", "note": "Its cell has 79 Å², with an electrode strained by up to 4%. The film is reconstructed at a face, which can move a barrier by several tenths of an eV.", "HSE06's edges on r²SCAN+rVV10's line-up": 2.43}, {"member": "ZrO₂", "note": "Its cell has 80 Å², with an electrode strained by up to 3%. The film is reconstructed at a face, which can move a barrier by several tenths of an eV.", "HSE06's edges on r²SCAN+rVV10's line-up": 2.31}]}, {"quantity": "the mean of the two faces' electron barriers, in eV", "methods_and_checks": ["Each is a shorted, periodic stack at 0 K, relaxed in r²SCAN+rVV10 in VASP from one domain, with interfaces that the learned potential PET-MAD proposed. The other methods are single points on that structure. The electrodes are strained onto the film, by amounts and in cells that can differ between members. An alloy is one ordered arrangement. A stack with an electrode of pure Fe, Co or Ni has collinear spin, and any other has no spin, even if it's magnetic. A barrier is the distance from the Fermi level to the film's band edge, extrapolated to its outermost cations along the straight line of the electrostatic potential at its middle's atoms, whose slope is the field. In a polar (001) fluorite that line is fitted with a tail from each face, which falls to 31% a plane, so its field is the one that the middle would have without the faces' distortions. These ideal interfaces miss our marks against measured ones, which are rough, oxidised and full of defects. Our 52 barriers with HSE06's edges are a mean of 0.6 eV (28%) off, counting three that we couldn't calculate as wholly wrong, and their changes between electrodes 0.47 eV (94%), with 71% of signs right. In GaN the Fermi level always came out too near the valence band, by up to 1.2 eV. In our own tests, HSE06 in the whole stack differed from its edges alone by a mean of 0.15 eV, and by up to 0.7 (25%). An electrode twice as thick moved two stacks' barriers by up to 0.07 eV (3%), and Quantum ESPRESSO matched VASP's PBEsol barriers to a mean of 0.01 eV (under 1%). Faces of nearly the same energy can have very different barriers, and the search can miss a lower one. Between HfO₂, Hf₀.₅Zr₀.₅O₂ and ZrO₂ on one electrode, beyond the usual shift between those films, 30% of the barriers differed by over 0.25 eV (14% of their mean), and the worst by 2.5 eV, which can reverse the change on switching. So such a difference may come from the face that was found, and not from the film or electrode."], "members": [{"member": "HfO₂", "note": "Its cell has 79 Å², with an electrode strained by up to 4%. The film is reconstructed at a face, which can move a barrier by several tenths of an eV.", "r²SCAN+rVV10": 2.21, "PBEsol": 1.88, "LDA": 1.79, "RPBE": 2.05, "TASK": 2.71}, {"member": "Hf₀.₅Zr₀.₅O₂", "note": "Its cell has 79 Å², with an electrode strained by up to 4%. The film is reconstructed at a face, which can move a barrier by several tenths of an eV.", "r²SCAN+rVV10": 1.99, "PBEsol": 1.7, "LDA": 1.64, "RPBE": 1.75, "TASK": 2.35}, {"member": "ZrO₂", "note": "Its cell has 80 Å², with an electrode strained by up to 3%. The film is reconstructed at a face, which can move a barrier by several tenths of an eV.", "r²SCAN+rVV10": 1.89, "PBEsol": 1.59, "LDA": 1.54, "RPBE": 1.64, "TASK": 2.23}], "agreement": {"margin": 0.05, "all methods": {"on_each_member's_sign": {"agree": 3, "disagree": 0}, "on_each_pair's_order": {"agree": 3, "disagree": 0}}, "PBEsol against r²SCAN+rVV10": {"on_each_member's_sign": {"agree": 3, "disagree": 0}, "on_each_pair's_order": {"agree": 3, "disagree": 0}, "mean_difference": -0.307, "mean_absolute_difference_as_percent_of_the_mean_size": 15.1, "mean_absolute_difference_in_changes_between_members_as_percent_of_their_mean_size": 12.5}, "LDA against r²SCAN+rVV10": {"on_each_member's_sign": {"agree": 3, "disagree": 0}, "on_each_pair's_order": {"agree": 3, "disagree": 0}, "mean_difference": -0.373, "mean_absolute_difference_as_percent_of_the_mean_size": 18.4, "mean_absolute_difference_in_changes_between_members_as_percent_of_their_mean_size": 21.9}, "RPBE against r²SCAN+rVV10": {"on_each_member's_sign": {"agree": 3, "disagree": 0}, "on_each_pair's_order": {"agree": 3, "disagree": 0}, "mean_difference": -0.217, "mean_absolute_difference_as_percent_of_the_mean_size": 10.7, "mean_absolute_difference_in_changes_between_members_as_percent_of_their_mean_size": 28.1}, "TASK against r²SCAN+rVV10": {"on_each_member's_sign": {"agree": 3, "disagree": 0}, "on_each_pair's_order": {"agree": 3, "disagree": 0}, "mean_difference": 0.4, "mean_absolute_difference_as_percent_of_the_mean_size": 19.7, "mean_absolute_difference_in_changes_between_members_as_percent_of_their_mean_size": 50.0}}}, {"quantity": "the energy over the polar capacitor's, in meV per formula unit", "methods_and_checks": ["Each is a shorted, periodic stack at 0 K, relaxed in r²SCAN+rVV10 in VASP from one domain, with interfaces that the learned potential PET-MAD proposed. The other methods are single points on that structure. The electrodes are strained onto the film, by amounts and in cells that can differ between members. An alloy is one ordered arrangement. A stack with an electrode of pure Fe, Co or Ni has collinear spin, and any other has no spin, even if it's magnetic. These energies have no measured values to be checked against. Faces of nearly the same energy can have very different barriers, and the search can miss a lower one. Between HfO₂, Hf₀.₅Zr₀.₅O₂ and ZrO₂ on one electrode, beyond the usual shift between those films, 30% of the barriers differed by over 0.25 eV (14% of their mean), and the worst by 2.5 eV, which can reverse the change on switching. So such a difference may come from the face that was found, and not from the film or electrode."], "members": [{"member": "HfO₂", "note": "Its cell has 79 Å², with an electrode strained by up to 4%. The film is reconstructed at a face, which can move a barrier by several tenths of an eV.", "r²SCAN+rVV10": 78.76, "PBEsol": 68.48, "LDA": 74.04, "RPBE": 44.33}, {"member": "Hf₀.₅Zr₀.₅O₂", "note": "Its cell has 79 Å², with an electrode strained by up to 4%. The film is reconstructed at a face, which can move a barrier by several tenths of an eV.", "r²SCAN+rVV10": 57.72, "PBEsol": 50.73, "LDA": 54.78, "RPBE": 31.37}, {"member": "ZrO₂", "note": "Its cell has 80 Å², with an electrode strained by up to 3%. The film is reconstructed at a face, which can move a barrier by several tenths of an eV.", "r²SCAN+rVV10": 39.74, "PBEsol": 36.35, "LDA": 39.03, "RPBE": 19.25}], "agreement": {"margin": 3.0, "all methods": {"on_each_member's_sign": {"agree": 3, "disagree": 0}, "on_each_pair's_order": {"agree": 3, "disagree": 0}}, "PBEsol against r²SCAN+rVV10": {"on_each_member's_sign": {"agree": 3, "disagree": 0}, "on_each_pair's_order": {"agree": 3, "disagree": 0}, "mean_difference": -6.89, "mean_absolute_difference_as_percent_of_the_mean_size": 11.7, "mean_absolute_difference_in_changes_between_members_as_percent_of_their_mean_size": 17.7}, "LDA against r²SCAN+rVV10": {"on_each_member's_sign": {"agree": 3, "disagree": 0}, "on_each_pair's_order": {"agree": 3, "disagree": 0}, "mean_difference": -2.79, "mean_absolute_difference_as_percent_of_the_mean_size": 4.7, "mean_absolute_difference_in_changes_between_members_as_percent_of_their_mean_size": 10.3}, "RPBE against r²SCAN+rVV10": {"on_each_member's_sign": {"agree": 3, "disagree": 0}, "on_each_pair's_order": {"agree": 3, "disagree": 0}, "mean_difference": -27.1, "mean_absolute_difference_as_percent_of_the_mean_size": 46.1, "mean_absolute_difference_in_changes_between_members_as_percent_of_their_mean_size": 35.7}}}]}